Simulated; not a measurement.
{"series": "Guests on sites of Ru at the top of the slip by 1/3[1 -1 0 0] on (0 0 0 1) in hcp Ru", "what_changes": "the guest", "about": "These values are gathered from the members' own records, and the series may have further members that aren't given here. A pair of members is compared in the methods that have both. The methods disagree on it if two put it in opposite orders, each by more than any stated margin, and it's otherwise too close to tell if one is within that margin. Signs are counted likewise. A percentage is null where the mean size is within the margin. Agreement between methods doesn't show that they're right.", "quantities": [{"quantity": "the segregation energy on the site nearest the fault's middle, in eV", "methods_and_checks": ["Each energy is against a site far from the fault, and is negative where the fault binds the guest. r²SCAN relaxed a member in the DFT code, with plane waves and PAW, and any other functional is a single point on that structure, scaled to its own volume but for HSE06 and TASK. These segregation energies haven't been checked against measurements."], "members": [{"member": "a vacancy of Ru", "note": "The two farthest sites differ by 0.079 eV, or 13% of the largest energy near the fault, so the reference is that uncertain.", "r2SCAN": -0.605, "PBEsol": -0.61, "RPBE": -0.56}, {"member": "Li on a site of Ru", "note": "The two farthest sites differ by 0.088 eV, or 15% of the largest energy near the fault, so the reference is that uncertain.", "r2SCAN": -0.576, "PBEsol": -0.573, "RPBE": -0.536}, {"member": "Be on a site of Ru", "note": "The two farthest sites differ by 0.056 eV, or 12% of the largest energy near the fault, so the reference is that uncertain.", "r2SCAN": -0.458, "PBEsol": -0.464, "RPBE": -0.415}, {"member": "Mg on a site of Ru", "note": "The two farthest sites differ by 0.101 eV, or 14% of the largest energy near the fault, so the reference is that uncertain.", "r2SCAN": -0.698, "PBEsol": -0.702, "RPBE": -0.656}, {"member": "Al on a site of Ru", "note": "The two farthest sites differ by 0.064 eV, or 12% of the largest energy near the fault, so the reference is that uncertain.", "r2SCAN": -0.515, "PBEsol": -0.53, "RPBE": -0.477}, {"member": "Si on a site of Ru", "note": "The two farthest sites differ by 0.031 eV, or 6% of the largest energy near the fault, so the reference is that uncertain.", "r2SCAN": -0.502, "PBEsol": -0.512, "RPBE": -0.469}, {"member": "P on a site of Ru", "r2SCAN": -0.676, "PBEsol": -0.654, "RPBE": -0.626}, {"member": "S on a site of Ru", "note": "The two farthest sites differ by 0.035 eV, or 4% of the largest energy near the fault, so the reference is that uncertain. The guest lies 0.46 Å off its site at the reference, and not every direction was tried at each site. ", "r2SCAN": -0.921, "PBEsol": -0.871, "RPBE": -0.801}, {"member": "Ca on a site of Ru", "note": "The two farthest sites differ by 0.129 eV, or 11% of the largest energy near the fault, so the reference is that uncertain.", "r2SCAN": -1.138, "PBEsol": -1.102, "RPBE": -1.07}, {"member": "Sc on a site of Ru", "note": "The two farthest sites differ by 0.065 eV, or 9% of the largest energy near the fault, so the reference is that uncertain.", "r2SCAN": -0.722, "PBEsol": -0.714, "RPBE": -0.674}, {"member": "Ti on a site of Ru", "r2SCAN": -0.365, "PBEsol": -0.361, "RPBE": -0.333}, {"member": "V on a site of Ru", "note": "The two farthest sites differ by 0.036 eV, or 28% of the largest energy near the fault, so the reference is that uncertain.", "r2SCAN": -0.13, "PBEsol": -0.117, "RPBE": -0.106}, {"member": "Cr on a site of Ru", "note": "In PBEsol the largest moments at the main sites are 0, 0 and 0 μB, unlike r²SCAN's, so its energies are of another magnetic state. In RPBE the largest moments at the main sites are 0, 1.58 and 0 μB, unlike r²SCAN's, so its energies are of another magnetic state. r²SCAN gave the host's atoms moments of up to 0.24 μB, though it isn't a magnet. It tends to overstate metals' magnetism.", "r2SCAN": -0.163, "PBEsol": 0.051, "RPBE": 0.001}, {"member": "Mn on a site of Ru", "note": "The two farthest sites differ by 0.027 eV, or 7% of the largest energy near the fault, so the reference is that uncertain. In PBEsol the largest moments at the main sites are 1.36, 2.47 and 1.21 μB, unlike r²SCAN's, so its energies are of another magnetic state. r²SCAN gave the host's atoms moments of up to 0.37 μB, though it isn't a magnet. It tends to overstate metals' magnetism.", "r2SCAN": -0.364, "PBEsol": -0.095, "RPBE": -0.216}, {"member": "Co on a site of Ru", "note": "The two farthest sites differ by 0.030 eV, or 11% of the largest energy near the fault, so the reference is that uncertain. In PBEsol the largest moments at the main sites are 0, 0.66 and 0 μB, unlike r²SCAN's, so its energies are of another magnetic state. In RPBE the largest moments at the main sites are 0.53, 1.25 and 0.33 μB, unlike r²SCAN's, so its energies are of another magnetic state.", "r2SCAN": -0.284, "PBEsol": -0.121, "RPBE": -0.156}, {"member": "Ni on a site of Ru", "note": "The two farthest sites differ by 0.058 eV, or 17% of the largest energy near the fault, so the reference is that uncertain.", "r2SCAN": -0.351, "PBEsol": -0.343, "RPBE": -0.325}, {"member": "Cu on a site of Ru", "note": "The two farthest sites differ by 0.086 eV, or 17% of the largest energy near the fault, so the reference is that uncertain.", "r2SCAN": -0.513, "PBEsol": -0.508, "RPBE": -0.485}, {"member": "Zn on a site of Ru", "note": "The two farthest sites differ by 0.093 eV, or 16% of the largest energy near the fault, so the reference is that uncertain.", "r2SCAN": -0.595, "PBEsol": -0.596, "RPBE": -0.566}, {"member": "Ga on a site of Ru", "note": "The two farthest sites differ by 0.078 eV, or 13% of the largest energy near the fault, so the reference is that uncertain.", "r2SCAN": -0.591, "PBEsol": -0.599, "RPBE": -0.558}, {"member": "Ge on a site of Ru", "note": "The two farthest sites differ by 0.059 eV, or 10% of the largest energy near the fault, so the reference is that uncertain.", "r2SCAN": -0.615, "PBEsol": -0.621, "RPBE": -0.576}, {"member": "As on a site of Ru", "note": "The two farthest sites differ by 0.049 eV, or 7% of the largest energy near the fault, so the reference is that uncertain.", "r2SCAN": -0.719, "PBEsol": -0.708, "RPBE": -0.667}, {"member": "Se on a site of Ru", "note": "The two farthest sites differ by 0.056 eV, or 6% of the largest energy near the fault, so the reference is that uncertain.", "r2SCAN": -0.875, "PBEsol": -0.83, "RPBE": -0.793}, {"member": "Y on a site of Ru", "note": "The two farthest sites differ by 0.101 eV, or 9% of the largest energy near the fault, so the reference is that uncertain.", "r2SCAN": -1.122, "PBEsol": -1.093, "RPBE": -1.038}, {"member": "Zr on a site of Ru", "note": "The two farthest sites differ by 0.039 eV, or 5% of the largest energy near the fault, so the reference is that uncertain.", "r2SCAN": -0.712, "PBEsol": -0.705, "RPBE": -0.649}, {"member": "Nb on a site of Ru", "r2SCAN": -0.358, "PBEsol": -0.353, "RPBE": -0.312}, {"member": "Mo on a site of Ru", "note": "The two farthest sites differ by 0.030 eV, or 31% of the largest energy near the fault, so the reference is that uncertain.", "r2SCAN": -0.097, "PBEsol": -0.092, "RPBE": -0.071}, {"member": "Rh on a site of Ru", "note": "The two farthest sites differ by 0.040 eV, or 22% of the largest energy near the fault, so the reference is that uncertain.", "r2SCAN": -0.182, "PBEsol": -0.17, "RPBE": -0.17}, {"member": "Pd on a site of Ru", "note": "The two farthest sites differ by 0.086 eV, or 18% of the largest energy near the fault, so the reference is that uncertain.", "r2SCAN": -0.47, "PBEsol": -0.44, "RPBE": -0.437}, {"member": "Ag on a site of Ru", "note": "The two farthest sites differ by 0.123 eV, or 17% of the largest energy near the fault, so the reference is that uncertain.", "r2SCAN": -0.744, "PBEsol": -0.705, "RPBE": -0.697}, {"member": "Cd on a site of Ru", "note": "The two farthest sites differ by 0.133 eV, or 15% of the largest energy near the fault, so the reference is that uncertain.", "r2SCAN": -0.866, "PBEsol": -0.836, "RPBE": -0.815}, {"member": "In on a site of Ru", "note": "The two farthest sites differ by 0.120 eV, or 14% of the largest energy near the fault, so the reference is that uncertain.", "r2SCAN": -0.857, "PBEsol": -0.843, "RPBE": -0.806}, {"member": "Sn on a site of Ru", "note": "The two farthest sites differ by 0.098 eV, or 12% of the largest energy near the fault, so the reference is that uncertain.", "r2SCAN": -0.815, "PBEsol": -0.812, "RPBE": -0.764}, {"member": "Sb on a site of Ru", "note": "The two farthest sites differ by 0.076 eV, or 9% of the largest energy near the fault, so the reference is that uncertain.", "r2SCAN": -0.807, "PBEsol": -0.805, "RPBE": -0.756}, {"member": "Te on a site of Ru", "note": "The two farthest sites differ by 0.061 eV, or 7% of the largest energy near the fault, so the reference is that uncertain.", "r2SCAN": -0.87, "PBEsol": -0.854, "RPBE": -0.813}, {"member": "Hf on a site of Ru", "note": "The two farthest sites differ by 0.040 eV, or 6% of the largest energy near the fault, so the reference is that uncertain.", "r2SCAN": -0.67, "PBEsol": -0.676, "RPBE": -0.628}, {"member": "Ta on a site of Ru", "r2SCAN": -0.361, "PBEsol": -0.367, "RPBE": -0.326}, {"member": "W on a site of Ru", "note": "The two farthest sites differ by 0.032 eV, or 30% of the largest energy near the fault, so the reference is that uncertain.", "r2SCAN": -0.108, "PBEsol": -0.11, "RPBE": -0.083}, {"member": "Re on a site of Ru", "note": "The two farthest sites differ by 0.034 eV, or 71% of the largest energy near the fault, so the reference is that uncertain.", "r2SCAN": 0.048, "PBEsol": 0.043, "RPBE": 0.056}, {"member": "Os on a site of Ru", "r2SCAN": 0.066, "PBEsol": 0.06, "RPBE": 0.066}, {"member": "Ir on a site of Ru", "note": "The two farthest sites differ by 0.022 eV, or 30% of the largest energy near the fault, so the reference is that uncertain.", "r2SCAN": -0.073, "PBEsol": -0.069, "RPBE": -0.065}, {"member": "Pt on a site of Ru", "note": "The two farthest sites differ by 0.069 eV, or 19% of the largest energy near the fault, so the reference is that uncertain.", "r2SCAN": -0.356, "PBEsol": -0.334, "RPBE": -0.328}, {"member": "Pb on a site of Ru", "note": "The two farthest sites differ by 0.125 eV, or 12% of the largest energy near the fault, so the reference is that uncertain.", "r2SCAN": -1.021, "PBEsol": -0.999, "RPBE": -0.957}], "agreement": {"margin": 0.01, "all methods": {"on_each_member's_sign": {"agree": 41, "disagree": 1}, "on_each_pair's_order": {"agree": 799, "disagree": 15, "too_close_to_tell": 47}}, "PBEsol against r2SCAN": {"on_each_member's_sign": {"agree": 41, "disagree": 1}, "on_each_pair's_order": {"agree": 810, "disagree": 12, "too_close_to_tell": 39}, "mean_difference": 0.0241, "mean_absolute_difference_as_percent_of_the_mean_size": 5.1, "mean_absolute_difference_in_changes_between_members_as_percent_of_their_mean_size": 12.3}, "RPBE against r2SCAN": {"on_each_member's_sign": {"agree": 41, "disagree": 0, "too_close_to_tell": 1}, "on_each_pair's_order": {"agree": 816, "disagree": 9, "too_close_to_tell": 36}, "mean_difference": 0.0499, "mean_absolute_difference_as_percent_of_the_mean_size": 9.1, "mean_absolute_difference_in_changes_between_members_as_percent_of_their_mean_size": 9.8}}}, {"quantity": "the segregation energy on the next site, 3.2 Å from the fault's middle, in eV", "methods_and_checks": ["Each energy is against a site far from the fault, and is negative where the fault binds the guest. r²SCAN relaxed a member in the DFT code, with plane waves and PAW, and any other functional is a single point on that structure, scaled to its own volume but for HSE06 and TASK. These segregation energies haven't been checked against measurements."], "members": [{"member": "a vacancy of Ru", "note": "The two farthest sites differ by 0.079 eV, or 13% of the largest energy near the fault, so the reference is that uncertain.", "r2SCAN": -0.045, "PBEsol": -0.029, "RPBE": -0.033}, {"member": "Li on a site of Ru", "note": "The two farthest sites differ by 0.088 eV, or 15% of the largest energy near the fault, so the reference is that uncertain.", "r2SCAN": 0.061, "PBEsol": 0.068, "RPBE": 0.062}, {"member": "Be on a site of Ru", "note": "The two farthest sites differ by 0.056 eV, or 12% of the largest energy near the fault, so the reference is that uncertain.", "r2SCAN": 0.03, "PBEsol": 0.034, "RPBE": 0.025}, {"member": "Mg on a site of Ru", "note": "The two farthest sites differ by 0.101 eV, or 14% of the largest energy near the fault, so the reference is that uncertain.", "r2SCAN": 0.106, "PBEsol": 0.115, "RPBE": 0.1}, {"member": "Al on a site of Ru", "note": "The two farthest sites differ by 0.064 eV, or 12% of the largest energy near the fault, so the reference is that uncertain.", "r2SCAN": 0.09, "PBEsol": 0.092, "RPBE": 0.082}, {"member": "Si on a site of Ru", "note": "The two farthest sites differ by 0.031 eV, or 6% of the largest energy near the fault, so the reference is that uncertain.", "r2SCAN": 0.055, "PBEsol": 0.057, "RPBE": 0.05}, {"member": "P on a site of Ru", "r2SCAN": 0.033, "PBEsol": 0.031, "RPBE": 0.028}, {"member": "S on a site of Ru", "note": "The two farthest sites differ by 0.035 eV, or 4% of the largest energy near the fault, so the reference is that uncertain. The guest lies 0.46 Å off its site at the reference, and not every direction was tried at each site. ", "r2SCAN": -0.225, "PBEsol": -0.185, "RPBE": -0.2}, {"member": "Ca on a site of Ru", "note": "The two farthest sites differ by 0.129 eV, or 11% of the largest energy near the fault, so the reference is that uncertain.", "r2SCAN": -0.084, "PBEsol": -0.033, "RPBE": -0.077}, {"member": "Sc on a site of Ru", "note": "The two farthest sites differ by 0.065 eV, or 9% of the largest energy near the fault, so the reference is that uncertain.", "r2SCAN": 0.0, "PBEsol": 0.019, "RPBE": 0.004}, {"member": "Ti on a site of Ru", "r2SCAN": -0.023, "PBEsol": -0.015, "RPBE": -0.017}, {"member": "V on a site of Ru", "note": "The two farthest sites differ by 0.036 eV, or 28% of the largest energy near the fault, so the reference is that uncertain.", "r2SCAN": -0.063, "PBEsol": -0.054, "RPBE": -0.055}, {"member": "Cr on a site of Ru", "note": "In PBEsol the largest moments at the main sites are 0, 0 and 0 μB, unlike r²SCAN's, so its energies are of another magnetic state. In RPBE the largest moments at the main sites are 0, 1.58 and 0 μB, unlike r²SCAN's, so its energies are of another magnetic state. r²SCAN gave the host's atoms moments of up to 0.24 μB, though it isn't a magnet. It tends to overstate metals' magnetism.", "r2SCAN": -0.046, "PBEsol": -0.07, "RPBE": -0.067}, {"member": "Mn on a site of Ru", "note": "The two farthest sites differ by 0.027 eV, or 7% of the largest energy near the fault, so the reference is that uncertain. In PBEsol the largest moments at the main sites are 1.36, 2.47 and 1.21 μB, unlike r²SCAN's, so its energies are of another magnetic state. r²SCAN gave the host's atoms moments of up to 0.37 μB, though it isn't a magnet. It tends to overstate metals' magnetism.", "r2SCAN": -0.015, "PBEsol": -0.039, "RPBE": -0.023}, {"member": "Co on a site of Ru", "note": "The two farthest sites differ by 0.030 eV, or 11% of the largest energy near the fault, so the reference is that uncertain. In PBEsol the largest moments at the main sites are 0, 0.66 and 0 μB, unlike r²SCAN's, so its energies are of another magnetic state. In RPBE the largest moments at the main sites are 0.53, 1.25 and 0.33 μB, unlike r²SCAN's, so its energies are of another magnetic state.", "r2SCAN": 0.012, "PBEsol": 0.002, "RPBE": 0.006}, {"member": "Ni on a site of Ru", "note": "The two farthest sites differ by 0.058 eV, or 17% of the largest energy near the fault, so the reference is that uncertain.", "r2SCAN": 0.031, "PBEsol": 0.034, "RPBE": 0.035}, {"member": "Cu on a site of Ru", "note": "The two farthest sites differ by 0.086 eV, or 17% of the largest energy near the fault, so the reference is that uncertain.", "r2SCAN": 0.074, "PBEsol": 0.075, "RPBE": 0.074}, {"member": "Zn on a site of Ru", "note": "The two farthest sites differ by 0.093 eV, or 16% of the largest energy near the fault, so the reference is that uncertain.", "r2SCAN": 0.107, "PBEsol": 0.109, "RPBE": 0.102}, {"member": "Ga on a site of Ru", "note": "The two farthest sites differ by 0.078 eV, or 13% of the largest energy near the fault, so the reference is that uncertain.", "r2SCAN": 0.106, "PBEsol": 0.107, "RPBE": 0.099}, {"member": "Ge on a site of Ru", "note": "The two farthest sites differ by 0.059 eV, or 10% of the largest energy near the fault, so the reference is that uncertain.", "r2SCAN": 0.091, "PBEsol": 0.09, "RPBE": 0.083}, {"member": "As on a site of Ru", "note": "The two farthest sites differ by 0.049 eV, or 7% of the largest energy near the fault, so the reference is that uncertain.", "r2SCAN": 0.069, "PBEsol": 0.067, "RPBE": 0.062}, {"member": "Se on a site of Ru", "note": "The two farthest sites differ by 0.056 eV, or 6% of the largest energy near the fault, so the reference is that uncertain.", "r2SCAN": -0.017, "PBEsol": 0.001, "RPBE": -0.029}, {"member": "Y on a site of Ru", "note": "The two farthest sites differ by 0.101 eV, or 9% of the largest energy near the fault, so the reference is that uncertain.", "r2SCAN": -0.154, "PBEsol": -0.108, "RPBE": -0.133}, {"member": "Zr on a site of Ru", "note": "The two farthest sites differ by 0.039 eV, or 5% of the largest energy near the fault, so the reference is that uncertain.", "r2SCAN": -0.065, "PBEsol": -0.045, "RPBE": -0.052}, {"member": "Nb on a site of Ru", "r2SCAN": -0.053, "PBEsol": -0.044, "RPBE": -0.045}, {"member": "Mo on a site of Ru", "note": "The two farthest sites differ by 0.030 eV, or 31% of the largest energy near the fault, so the reference is that uncertain.", "r2SCAN": -0.055, "PBEsol": -0.049, "RPBE": -0.05}, {"member": "Rh on a site of Ru", "note": "The two farthest sites differ by 0.040 eV, or 22% of the largest energy near the fault, so the reference is that uncertain.", "r2SCAN": 0.042, "PBEsol": 0.041, "RPBE": 0.04}, {"member": "Pd on a site of Ru", "note": "The two farthest sites differ by 0.086 eV, or 18% of the largest energy near the fault, so the reference is that uncertain.", "r2SCAN": 0.074, "PBEsol": 0.076, "RPBE": 0.072}, {"member": "Ag on a site of Ru", "note": "The two farthest sites differ by 0.123 eV, or 17% of the largest energy near the fault, so the reference is that uncertain.", "r2SCAN": 0.104, "PBEsol": 0.111, "RPBE": 0.098}, {"member": "Cd on a site of Ru", "note": "The two farthest sites differ by 0.133 eV, or 15% of the largest energy near the fault, so the reference is that uncertain.", "r2SCAN": 0.097, "PBEsol": 0.113, "RPBE": 0.087}, {"member": "In on a site of Ru", "note": "The two farthest sites differ by 0.120 eV, or 14% of the largest energy near the fault, so the reference is that uncertain.", "r2SCAN": 0.067, "PBEsol": 0.085, "RPBE": 0.06}, {"member": "Sn on a site of Ru", "note": "The two farthest sites differ by 0.098 eV, or 12% of the largest energy near the fault, so the reference is that uncertain.", "r2SCAN": 0.042, "PBEsol": 0.056, "RPBE": 0.039}, {"member": "Sb on a site of Ru", "note": "The two farthest sites differ by 0.076 eV, or 9% of the largest energy near the fault, so the reference is that uncertain.", "r2SCAN": 0.014, "PBEsol": 0.025, "RPBE": 0.015}, {"member": "Te on a site of Ru", "note": "The two farthest sites differ by 0.061 eV, or 7% of the largest energy near the fault, so the reference is that uncertain.", "r2SCAN": -0.022, "PBEsol": -0.011, "RPBE": -0.019}, {"member": "Hf on a site of Ru", "note": "The two farthest sites differ by 0.040 eV, or 6% of the largest energy near the fault, so the reference is that uncertain.", "r2SCAN": -0.045, "PBEsol": -0.029, "RPBE": -0.038}, {"member": "Ta on a site of Ru", "r2SCAN": -0.048, "PBEsol": -0.039, "RPBE": -0.042}, {"member": "W on a site of Ru", "note": "The two farthest sites differ by 0.032 eV, or 30% of the largest energy near the fault, so the reference is that uncertain.", "r2SCAN": -0.057, "PBEsol": -0.05, "RPBE": -0.052}, {"member": "Re on a site of Ru", "note": "The two farthest sites differ by 0.034 eV, or 71% of the largest energy near the fault, so the reference is that uncertain.", "r2SCAN": -0.048, "PBEsol": -0.043, "RPBE": -0.045}, {"member": "Os on a site of Ru", "r2SCAN": -0.013, "PBEsol": -0.013, "RPBE": -0.014}, {"member": "Ir on a site of Ru", "note": "The two farthest sites differ by 0.022 eV, or 30% of the largest energy near the fault, so the reference is that uncertain.", "r2SCAN": 0.033, "PBEsol": 0.032, "RPBE": 0.031}, {"member": "Pt on a site of Ru", "note": "The two farthest sites differ by 0.069 eV, or 19% of the largest energy near the fault, so the reference is that uncertain.", "r2SCAN": 0.07, "PBEsol": 0.071, "RPBE": 0.067}, {"member": "Pb on a site of Ru", "note": "The two farthest sites differ by 0.125 eV, or 12% of the largest energy near the fault, so the reference is that uncertain.", "r2SCAN": -0.007, "PBEsol": 0.016, "RPBE": -0.008}], "agreement": {"margin": 0.01, "all methods": {"on_each_member's_sign": {"agree": 38, "disagree": 0, "too_close_to_tell": 4}, "on_each_pair's_order": {"agree": 726, "disagree": 13, "too_close_to_tell": 122}}, "PBEsol against r2SCAN": {"on_each_member's_sign": {"agree": 38, "disagree": 0, "too_close_to_tell": 4}, "on_each_pair's_order": {"agree": 736, "disagree": 11, "too_close_to_tell": 114}, "mean_difference": 0.00829, "mean_absolute_difference_as_percent_of_the_mean_size": 19.2, "mean_absolute_difference_in_changes_between_members_as_percent_of_their_mean_size": 18.3}, "RPBE against r2SCAN": {"on_each_member's_sign": {"agree": 39, "disagree": 0, "too_close_to_tell": 3}, "on_each_pair's_order": {"agree": 755, "disagree": 3, "too_close_to_tell": 103}, "mean_difference": -2.38e-05, "mean_absolute_difference_as_percent_of_the_mean_size": 11.2, "mean_absolute_difference_in_changes_between_members_as_percent_of_their_mean_size": 11.6}}}]}